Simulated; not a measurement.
{"series": "Adsorption of the compounds MCl3 on fluorinated monoclinic HfO₂(-111), with 18.3 F per nm², beyond DFT", "what_changes": "the central atom M", "about": "These values are gathered from the members' own records, and the series may have further members that aren't given here. A pair of members is compared in the methods that have both. The methods disagree on it if two put it in opposite orders, each by more than any stated margin, and it's otherwise too close to tell if one is within that margin. Signs are counted likewise. A percentage is null where the mean size is within the margin. Agreement between methods doesn't show that they're right.", "quantities": [{"quantity": "adsorption energy, in eV", "methods_and_checks": ["Plane-wave PAW DFT, with one adsorbate in a periodic slab's cell. A learned potential proposed the poses, r²SCAN+rVV10 relaxed the best, and the other functionals took its lowest structure, which they relaxed again on metals and left as it was elsewhere, so another form may be lower in them. Each value is for the lowest structure found in which the adsorbate stays whole, counted from the clean slab and the free adsorbate, and is negative for binding. A member that reacted in every start, or in effect in its lowest structure, is missing. Reactions weren't searched for and no barrier was calculated, so a member with no remark on a lower product may be only metastable too. Members can also differ in their cell, as each one's coverage shows, and unlike surfaces in their slab's thickness and in how fully they're ended. The methods beyond DFT are single points on r²SCAN+rVV10's structures. The RPA takes the whole slab and PBEsol's orbitals, and rSE adds renormalised single excitations. A CCSD(T)-corrected value is RPA+rSE's on the slab, or failing that r²SCAN+rVV10's, plus CCSD(T)'s difference from it on a capped cluster."], "members": [{"member": "BCl3", "note": "0.8 per nm²; no bond to the surface; counted from a metastable form of the clean slab; in r²SCAN+rVV10 its class is unchecked against measurements; in RPA+rSE its class is unchecked against measurements", "RPA+rSE": -0.41, "RPA": -0.32, "r²SCAN+rVV10": -0.44, "rev-vdW-DF2": -0.32, "RPBE-D3": -0.29, "HSE06-D3": -0.51, "ωB97M-V": -0.48}, {"member": "AlCl3", "note": "0.8 per nm²; Cl bonded to the surface's Hf at 2.58 Å, with 2 Hf–O and 2 Hf–F bonds of the slab opened; counted from a metastable form of the clean slab; counted from the monomer, though its vapour can be largely dimers; in r²SCAN+rVV10 its class is unchecked against measurements; in RPA+rSE its class is unchecked against measurements", "RPA+rSE": -1.44, "RPA": -1.43, "r²SCAN+rVV10": -1.54, "rev-vdW-DF2": -1.32, "RPBE-D3": -1.22, "HSE06-D3": -1.62, "ωB97M-V": -1.67}], "agreement": {"margin": 0.05, "all methods": {"on_each_member's_sign": {"agree": 2, "disagree": 0}, "on_each_pair's_order": {"agree": 1, "disagree": 0}}, "RPA against RPA+rSE": {"on_each_member's_sign": {"agree": 2, "disagree": 0}, "on_each_pair's_order": {"agree": 1, "disagree": 0}, "mean_difference": 0.05, "mean_absolute_difference_as_percent_of_the_mean_size": 5.4, "mean_absolute_difference_in_changes_between_members_as_percent_of_their_mean_size": 7.8}, "r²SCAN+rVV10 against RPA+rSE": {"on_each_member's_sign": {"agree": 2, "disagree": 0}, "on_each_pair's_order": {"agree": 1, "disagree": 0}, "mean_difference": -0.065, "mean_absolute_difference_as_percent_of_the_mean_size": 7.0, "mean_absolute_difference_in_changes_between_members_as_percent_of_their_mean_size": 6.8}, "rev-vdW-DF2 against RPA+rSE": {"on_each_member's_sign": {"agree": 2, "disagree": 0}, "on_each_pair's_order": {"agree": 1, "disagree": 0}, "mean_difference": 0.105, "mean_absolute_difference_as_percent_of_the_mean_size": 11.4, "mean_absolute_difference_in_changes_between_members_as_percent_of_their_mean_size": 2.9}, "RPBE-D3 against RPA+rSE": {"on_each_member's_sign": {"agree": 2, "disagree": 0}, "on_each_pair's_order": {"agree": 1, "disagree": 0}, "mean_difference": 0.17, "mean_absolute_difference_as_percent_of_the_mean_size": 18.4, "mean_absolute_difference_in_changes_between_members_as_percent_of_their_mean_size": 9.7}, "HSE06-D3 against RPA+rSE": {"on_each_member's_sign": {"agree": 2, "disagree": 0}, "on_each_pair's_order": {"agree": 1, "disagree": 0}, "mean_difference": -0.14, "mean_absolute_difference_as_percent_of_the_mean_size": 15.1, "mean_absolute_difference_in_changes_between_members_as_percent_of_their_mean_size": 7.8}, "ωB97M-V against RPA+rSE": {"on_each_member's_sign": {"agree": 2, "disagree": 0}, "on_each_pair's_order": {"agree": 1, "disagree": 0}, "mean_difference": -0.15, "mean_absolute_difference_as_percent_of_the_mean_size": 16.2, "mean_absolute_difference_in_changes_between_members_as_percent_of_their_mean_size": 15.5}}}]}